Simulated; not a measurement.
{"formula": "Ba3SiO", "space_group": "Imma", "property": "surface energy and band edges", "of": {"face": "(0 1 1)", "terminations": ["Ba, with O at 1.06 Å beneath it as cut", "Si, with 2 Ba at 0.18 Å beneath it as cut"]}, "method": {"name": "r²SCAN+rVV10 on a slab, with HSE06 for the band edges that are marked so", "program": "dft", "known_error": "We haven't tested such a face's values against measurement."}, "notes": ["The surface stress is rough: in our test on one face of a metal, it went from 0.8 to 1.9 N/m with the mesh and the thickness.", "The slab's two sides differ, so its energy and stress are their means, and any pair of numbers is in the order of the terminations.", "The slab is bare and stoichiometric. A learned potential (PET-OMat) chose its cut and starting positions, from which r²SCAN+rVV10 relaxed it, with its middle held. A reconstruction may have been missed."], "caution": "Some of these results are doubtful; see the notes after them.", "values": {"mean_surface_energy_J_per_m2": 0.82, "ionisation_energy_eV": null, "electron_affinity_eV": null, "mean_tensile_surface_stress_averaged_over_directions_N_per_m": 0.5, "outer_atoms_move_out_from_slab_middle_A": [{"Ba": 0.05}, {"Si": -0.31}]}, "structure": {"cell": {"a": 7.521, "b": 10.699, "c": 7.541}, "sites": [["Ba", "4e", 0, 0.25, 0.0781], ["Ba", "8g", 0.25, 0.5404, 0.25], ["Si", "4e", 0, 0.25, 0.5104], ["O", "4a", 0, 0, 0]], "relaxed_in": "r²SCAN+rVV10", "starting_structure": "a guess, made by putting other elements into another crystal's structure, and relaxing or resizing it with learned potentials", "slab": {"atoms": 40, "thickness_A": 24.7, "surface_cell": {"a": 7.52, "b": 7.55, "gamma": 60.1}}}, "ground_state": {"method": "r²SCAN+rVV10", "program": "dft", "energy_above_hull_meV_per_atom": 0, "magnetic_order": "none"}, "notes_on_the_results": {"notes": ["Once relaxed, the slab seems to have an electric field inside, which tilts its levels from one face to the other. So its levels are unreliable, and aren't given as values.", "The slab has no gap, because its faces have states of their own or charge passes between them. Moments or a larger reconstruction could open a gap and lower the energy.", "The cut breaks 6.1 Ba–O (2.70 to 2.74 Å) and 2.0 Ba–Si (3.26 Å) bonds per nm², besides 12.2 Ba–Si (3.82 to 4.13 Å) contacts, for the two new faces together.", "Another cut of this face gives 0.83 J/m², as the mean of its two sides.", "Another cut of this face, which the learned potential puts about as low or lower, wasn't calculated to the end or failed a check.", "The remaining notes are on the crystal's structure and ground state.", "In r²SCAN+rVV10, a gap as narrow as this crystal's is often half the real one, or less."]}, "run_times": {"this_property": ["The learned potential PET-OMat, first guess at the structure, which DFT may not use (10 atoms): 13 s on 4 vCPUs (AMD EPYC).", "The learned potential PET-OMat, screening and relaxations of candidate slabs, 3 runs (at most 128 atoms): from 84 s (1 face) to 3.5 min (12 faces) on 16 vCPUs, summing to 7.0 min.", "r²SCAN+rVV10 relaxation in a fixed cell, 12 runs (cell with vacuum): from 27 s (30 atoms, 9 k-points, 6 steps) to 2.3 min (80 atoms, 6 k-points, 7 steps) on 16 vCPUs, summing to 15 min.", "r²SCAN+rVV10 single point, 19 runs: from 10 s (30 atoms, 6 k-points, cell with vacuum) to 3.6 min (60 atoms, 40 k-points, cell with vacuum) on 16 vCPUs, summing to 17 min.", "r²SCAN+rVV10 single point, 2 runs (10 atoms): 23 s (96 k-points) and 24 s (108 k-points) on 4 vCPUs (Intel Xeon).", "r²SCAN+rVV10 single point with band energies, 2 runs (12 k-points, bands at 17 k-points, cell with vacuum): 1.7 min (50 atoms) and 5.3 min (80 atoms) on 16 vCPUs (Intel Xeon).", "r²SCAN+rVV10 single point with band energies, 2 runs (10 atoms, bands at 1 k-point): 11 s (48 k-points) and 12 s (4×4×4 k-mesh) on 4 vCPUs (Intel Xeon).", "HSE06 single point (10 atoms, 48 k-points): 18 s on 16 vCPUs (AMD EPYC).", "HSE06 single point with band energies, 2 runs (10 atoms, 48 k-points, bands at 4 k-points): 22 to 24 s each on 16 vCPUs (AMD EPYC).", "HSE06 single point, 3 runs (30 atoms, cell with vacuum): from 40 s (9 k-points) to 83 s (6 k-points) on 16 vCPUs, summing to 2.9 min.", "Together these used 13 vCPU-hours.", "These runs were for 5 cuts of its faces together."]}}